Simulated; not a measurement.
{"material": "amorphous Si₅₅Y₃₇Mg₈ oxide", "family": "silicate, aluminate and oxynitride glasses", "design": {"Al": 0, "Mg": 8, "Sr": 0, "La": 0, "Y": 37, "Sc": 0, "Ta": 0, "Ti": 0, "nitrogen": 0}, "nominal_atomic_percent": {"Si": 20.11, "Y": 13.53, "Mg": 2.92, "O": 63.44}, "method": "One small cell of this glass, which a learned potential quenched from the melt. r²SCAN in the DFT code relaxed the atoms without spin, in a cell whose volume the potential had set, and HSE06 was run on the result. A gap lies between a cell's highest filled and lowest empty levels at Γ, so tail and defect states count. The formation energy is from the elements' crystals and O₂ and N₂ molecules, with no correction. The quench is many orders of magnitude faster than any real melt's, and the glass has no hydrogen or pores, so a deposited film may be denser or lighter. This composition may crystallise or unmix when it is really melted.", "check_against_measurements": "None of these values has been checked against measurements.", "atoms_in_the_cell": {"Mg": 2, "O": 52, "Si": 16, "Y": 12}, "shows_crystalline_order": false, "formation_energy_ev_per_atom": -3.283, "r2scan_gap_ev": 4.405, "hse06_gap_ev": 5.512, "relaxation": {"converged": true, "steps": 6, "energy_change_ev": -0.103, "largest_force_left_ev_per_angstrom": 0.049}, "structure_from_the_learned_potential": {"cubic_cell_side_angstrom": 10.398, "positions_angstrom": {"Mg": [[10.264, 8.44, 10.365], [2.425, 9.064, 6.065]], "O": [[10.319, 2.661, 9.033], [7.179, 0.874, 9.608], [8.835, 7.41, 6.277], [1.987, 3.692, 3.879], [0.663, 5.835, 3.971], [1.439, 7.319, 0.506], [4.782, 8.844, 0.384], [0.291, 10.305, 2.458], [8.223, 0.612, 2.138], [2.222, 1.131, 3.878], [5.996, 5.875, 8.346], [3.539, 5.967, 0.185], [2.814, 10.007, 1.835], [6.299, 6.483, 0.968], [5.94, 9.332, 8.107], [7.021, 2.928, 1.671], [8.589, 7.744, 0.961], [3.83, 2.673, 2.268], [6.844, 1.583, 4.128], [1.67, 3.31, 7.085], [8.202, 5.662, 2.597], [4.051, 10.273, 6.22], [9.673, 7.512, 8.712], [0.871, 7.99, 6.472], [1.424, 4.872, 1.52], [7.299, 3.741, 8.075], [5.968, 4.382, 3.652], [4.662, 1.077, 8.806], [6.809, 6.531, 4.702], [9.779, 2.274, 3.536], [4.001, 7.915, 7.139], [4.791, 3.647, 7.365], [3.294, 5.871, 2.983], [4.075, 2.527, 5.031], [1.947, 8.782, 3.926], [5.733, 0.592, 1.924], [9.968, 4.657, 7.339], [9.425, 9.796, 7.359], [0.172, 10.298, 9.846], [1.38, 4.951, 9.3], [10.066, 9.984, 5.006], [10.048, 1.976, 0.912], [6.171, 8.875, 5.606], [1.55, 0.389, 6.801], [6.59, 1.133, 6.902], [8.154, 4.348, 5.031], [7.879, 8.75, 3.732], [8.411, 5.211, 10.275], [5.528, 3.741, 10.018], [5.399, 8.234, 3.108], [9.554, 1.736, 6.246], [2.153, 1.711, 10.013]], "Si": [[6.173, 0.594, 8.397], [3.134, 2.493, 3.73], [9.744, 1.243, 2.345], [1.884, 5.776, 0.22], [1.803, 10.182, 3.083], [7.925, 6.235, 1.046], [0.011, 0.395, 6.42], [7.337, 5.198, 3.915], [0.704, 3.905, 8.226], [5.769, 4.24, 8.505], [6.882, 1.569, 2.501], [1.844, 5.148, 3.092], [6.513, 8.026, 4.244], [5.01, 9.112, 6.741], [9.881, 8.199, 7.282], [0.584, 1.416, 10.009]], "Y": [[8.299, 5.85, 7.96], [3.997, 0.961, 0.558], [4.708, 7.37, 9.216], [10.123, 7.815, 4.398], [5.029, 4.527, 1.639], [3.478, 7.889, 1.989], [3.304, 1.852, 7.127], [7.906, 0.128, 5.357], [8.048, 2.888, 10.087], [6.177, 3.084, 5.651], [6.769, 9.067, 1.426], [10.293, 3.577, 5.213]]}}, "structure_relaxed_by_dft": {"cubic_cell_side_angstrom": 10.398, "positions_angstrom": {"Mg": [[10.269, 8.437, 10.366], [2.406, 9.095, 6.079]], "O": [[10.33, 2.632, 9.017], [7.203, 0.88, 9.588], [8.821, 7.446, 6.293], [1.988, 3.691, 3.889], [0.658, 5.84, 3.941], [1.423, 7.296, 0.532], [4.783, 8.831, 0.381], [0.314, 10.324, 2.456], [8.252, 0.625, 2.16], [2.24, 1.134, 3.865], [6.013, 5.859, 8.362], [3.522, 5.952, 0.171], [2.799, 9.985, 1.816], [6.293, 6.467, 0.971], [5.935, 9.336, 8.111], [7.023, 2.926, 1.658], [8.578, 7.738, 0.941], [3.839, 2.669, 2.271], [6.855, 1.612, 4.12], [1.66, 3.316, 7.078], [8.196, 5.656, 2.59], [4.04, 10.273, 6.233], [9.664, 7.525, 8.722], [0.848, 8.029, 6.482], [1.42, 4.833, 1.518], [7.313, 3.73, 8.062], [5.972, 4.374, 3.639], [4.674, 1.073, 8.809], [6.789, 6.506, 4.7], [9.824, 2.304, 3.523], [3.98, 7.921, 7.166], [4.802, 3.632, 7.377], [3.284, 5.86, 2.94], [4.076, 2.529, 5.038], [1.949, 8.808, 3.941], [5.763, 0.575, 1.921], [9.958, 4.65, 7.349], [9.434, 9.824, 7.368], [0.217, 10.291, 9.866], [1.362, 4.951, 9.3], [10.041, 10.006, 4.995], [10.084, 1.996, 0.916], [6.145, 8.855, 5.616], [1.538, 0.42, 6.786], [6.573, 1.145, 6.895], [8.15, 4.361, 5.034], [7.849, 8.743, 3.743], [8.408, 5.213, 10.271], [5.549, 3.728, 10.011], [5.393, 8.204, 3.108], [9.528, 1.753, 6.238], [2.187, 1.722, 9.989]], "Si": [[6.181, 0.599, 8.393], [3.14, 2.497, 3.731], [9.772, 1.264, 2.35], [1.862, 5.752, 0.234], [1.815, 10.192, 3.076], [7.922, 6.233, 1.042], [10.393, 0.407, 6.405], [7.337, 5.188, 3.901], [0.695, 3.898, 8.225], [5.797, 4.221, 8.498], [6.9, 1.566, 2.496], [1.84, 5.134, 3.082], [6.494, 8.006, 4.263], [4.992, 9.113, 6.758], [9.86, 8.226, 7.297], [0.61, 1.42, 10.015]], "Y": [[8.307, 5.851, 7.969], [4.001, 0.953, 0.556], [4.688, 7.324, 9.214], [10.155, 7.832, 4.441], [5.026, 4.529, 1.613], [3.471, 7.882, 1.982], [3.303, 1.85, 7.161], [7.883, 0.126, 5.351], [8.068, 2.887, 10.078], [6.158, 3.102, 5.633], [6.755, 9.044, 1.447], [10.285, 3.587, 5.224]]}}, "run_times": ["a learned potential's quench at 7 K/ps in LAMMPS, 4 melts to a run, 4 runs (399 to 400 atoms): 3,776 to 4,305 s each on 4 vCPUs (AMD EPYC).", "a learned potential's quench of 6 small cells in LAMMPS (77 atoms): 213 s on 4 vCPUs (AMD EPYC).", "r²SCAN relaxation, 6 runs (77 to 82 atoms): 33 to 130 s each on 16 vCPUs (AMD EPYC, Intel Xeon).", "r²SCAN single point, 6 runs (77 to 82 atoms): 8 to 10 s each on 16 vCPUs (AMD EPYC).", "HSE06 single point, 6 runs (77 to 82 atoms): 19 to 24 s each on 16 vCPUs (AMD EPYC)."]}